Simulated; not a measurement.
{"formula": "Fr3As2Br9", "space_group": "P-3m1", "property": "orbital make-up of the electronic states", "method": {"name": "r²SCAN+rVV10, with Löwdin's projections of the states", "program": "our DFT code", "known_error": "In our tests on 61 crystals, our DFT code and VASP agreed within 0.05 eV on a centre and 1 point on a share nine times in ten, but another choice of orbitals often changes a share by 10 to 60% of itself, and typically moves a centre by 0.1 eV, or by 0.3 for an early metal's d and 0.7 for a metal's p."}, "notes": ["Our DFT code projects the states on free atoms' orbitals, made orthogonal by Löwdin's method, and our own script averages over energy, so counts and shares are approximate.", "A shell's centre is the mean energy of the middle 80% of its filled states, over all its element's atoms, and its marks are the means around their 10% and 90% points. Its count includes its share of the bonds, so a formally empty shell has one too.", "Energies are from the valence-band top, and states are counted down to −17 eV. A shell may have gaps between its marks, so its centre is a mean and needn't be a level. Weight in a distant band can pull a mark far out, and the centre too.", "The shares of the highest filled and the lowest empty state are means over any states that are degenerate with them. Those within 0.3 eV can differ, since a flatter band nearby can outweigh that state.", "The rest of the states lies in shells that aren't named, such as most elements' outer s, or in no orbital, as between the atoms. Most metals' empty p shells aren't projected on, so their neighbours' counts and shares take in part of that weight.", "These states are calculated without spin–orbit coupling, which would split Br 4p.", "The remaining notes are on the crystal's structure and ground state.", "Nearly all the compounds of Fr from which the hull is built are copies of like elements' compounds, so a missing competing phase is likelier than usual.", "The gap of a halide in r²SCAN+rVV10 is typically 25 to 35% too narrow, by our tests."], "structure": {"cell": {"a": 7.707, "c": 9.436}, "sites": [["Fr", "1a", 0, 0, 0], ["Fr", "2d", "1/3", "2/3", 0.3247], ["As", "2d", "1/3", "2/3", 0.8126], ["Br", "3e", 0.5, 0, 0], ["Br", "6i", 0.1751, 0.8249, 0.6694]], "relaxed_in": "r²SCAN+rVV10", "starting_structure": "a guess, made by putting other elements into another crystal's structure, with its cell estimated from like compounds, by learned potentials and a fit to DFT's volumes"}, "values": {"filled_shells": {"As 4s": {"electrons_per_atom": 1.9, "centre_eV": -9.72, "lower_mark_eV": -15.1, "upper_mark_eV": -1.1}, "As 4p": {"electrons_per_atom": 2.4, "centre_eV": null, "lower_mark_eV": null, "upper_mark_eV": -2.8}, "Br 4p": {"electrons_per_atom": 5.4, "centre_eV": -1.78, "lower_mark_eV": -4.1, "upper_mark_eV": -0.7}}, "shares_within_0.3_eV_of_the_valence_band_top_percent": {"Br 4p": 78, "As 4s": 19, "As 4p": 2, "the rest": 1}, "shares_within_0.3_eV_of_the_conduction_band_bottom_percent": {"As 4p": 59, "Br 4p": 30, "As 4s": 1, "the rest": 10}, "shares_of_the_highest_filled_state_percent": {"Br 4p": 78, "As 4s": 21, "the rest": 1}, "shares_of_the_lowest_empty_state_percent": {"As 4p": 58, "Br 4p": 28, "As 4s": 3, "the rest": 11}}, "ground_state": {"method": "r²SCAN+rVV10", "program": "our DFT code", "energy_above_hull_meV_per_atom": 0, "magnetic_order": "none"}, "notes_on_the_results": {"notes": ["Part of As 4p lies far down, among the s bands, which pull its lower mark down to −12.4 eV, and can pull its centre too, which comes out at −4.62 eV, so neither is given as a value."]}, "run_times": {"this_property": ["Our DFT code, r²SCAN+rVV10 single point with density of states (14 atoms, 48 k-points, 486-point k-mesh for the density of states): 42 s on 16 vCPUs (Intel Xeon)."]}}